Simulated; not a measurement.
{"formula": "Sr2Rh9B6", "space_group": "P6/mmm", "property": "plasma frequency and Fermi velocity", "method": {"name": "r²SCAN", "program": "The DFT code and BoltzTraP2 26.3.1", "known_error": "In our tests on 28 metals, its plasma frequencies missed the measured ones by 13% in the median and were mostly too high, most of all in the magnets Fe and FeSn, at 1.7 and 2.6 times the measured."}, "notes": ["BoltzTraP2 interpolated the bands from 1224 irreducible k-points. The sums over the Fermi surface are at 300 K, without spin–orbit coupling. The plasma frequency is Drude's, unscreened. All electrons are taken to have one mean free path λ, which isn't calculated. Correlations that make electrons heavier are left out."], "structure": {"cell": {"a": 5.674, "c": 8.445}, "sites": [["Sr", "2e", 0, 0, 0.2102], ["Rh", "3f", 0.5, 0, 0], ["Rh", "6i", 0.5, 0, 0.3362], ["B", "2d", "1/3", "2/3", 0.5], ["B", "4h", "1/3", "2/3", 0.1676]], "relaxed_in": "r²SCAN", "starting_structure": "a guess, made by putting other elements into another crystal's structure, and relaxing or resizing it with learned potentials"}, "values": {"plasma_frequency_eV": 4.31, "rms_fermi_velocity_1e5_m_per_s": 6.75, "resistivity_times_mean_free_path_1e-16_ohm_m2": 18.5, "lowest_plasma_frequency_eV": 3.52, "highest_plasma_frequency_eV": 5.56, "resistivity_times_mean_free_path_along_best_axis_1e-16_ohm_m2": 12.3, "resistivity_times_mean_free_path_along_worst_axis_1e-16_ohm_m2": 24.8}, "ground_state": {"method": "r²SCAN", "program": "dft", "energy_above_hull_meV_per_atom": 0, "magnetic_order": "none"}, "notes_on_the_results": {"notes": ["The plasma frequency is 3.52 eV in the ab plane and 5.56 along c, with a root mean square of 4.31. On their own k-mesh, these sums have 0.22 states per eV and atom at the Fermi level.", "The resistivity times λ is 24.8 × 10⁻¹⁶ Ω m² in the ab plane and 12.3 along c, with a harmonic mean of 18.5."]}, "run_times": {"this_property": ["r²SCAN single point with band energies, 10 runs (17 atoms, 245 k-points): from 8 s (bands at 40 k-points) to 38 s (bands at 320 k-points) on 16 vCPUs (AMD EPYC), summing to 4.1 min.", "BoltzTraP2, band interpolation and Boltzmann transport, 5 runs (17 atoms, 7 bands): from 6 s (40 irreducible k-points) to 24 s (1,224 irreducible k-points) on 4 vCPUs (AMD EPYC), summing to 57 s.", "Together these used 70 vCPU-minutes."]}}